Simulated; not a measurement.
{"series": "Adsorption of compounds of Hf on 4H-SiC(0001), with one OH on each top Si atom", "what_changes": "the ligands", "about": "These values are gathered from the members' own records, and the series may have further members that aren't given here. A pair of members is compared in the methods that have both. The methods disagree on it if two put it in opposite orders, each by more than any stated margin, and it's otherwise too close to tell if one is within that margin. Signs are counted likewise. A percentage is null where the mean size is within the margin. Agreement between methods doesn't show that they're right.", "quantities": [{"quantity": "adsorption energy, in eV", "methods_and_checks": ["Plane-wave PAW DFT, with one adsorbate in a periodic slab's cell. A learned potential proposed the poses, r²SCAN+rVV10 relaxed the best, and the other functionals took its lowest structure, which they relaxed again on metals and left as it was elsewhere, so another form may be lower in them. Each value is for the lowest structure found in which the adsorbate stays whole, counted from the clean slab and the free adsorbate, and is negative for binding. A member that reacted in every start, or in effect in its lowest structure, is missing. Reactions weren't searched for and no barrier was calculated, so a member with no remark on a lower product may be only metastable too. Members can also differ in their cell, as each one's coverage shows, and unlike surfaces in their slab's thickness and in how fully they're ended."], "members": [{"member": "HfF4", "note": "1.0 per nm²; Hf bonded to the surface's O at 2.40 Å, hydrogen-bonded; its class is unchecked against measurements", "r²SCAN+rVV10": -1.87, "rev-vdW-DF2": -1.45, "RPBE-D3": -1.1, "HSE06-D3": -1.76, "ωB97M-V": -1.83}, {"member": "HfCl4", "note": "1.0 per nm²; Hf bonded to the surface's O at 2.23 Å, hydrogen-bonded; its class is unchecked against measurements", "r²SCAN+rVV10": -1.13, "rev-vdW-DF2": -0.84, "RPBE-D3": -0.54, "HSE06-D3": -1.27, "ωB97M-V": -1.27}, {"member": "HfBr4", "note": "1.0 per nm²; Hf bonded to the surface's O at 2.24 Å, hydrogen-bonded; its class is unchecked against measurements", "r²SCAN+rVV10": -1.03, "rev-vdW-DF2": -0.74, "RPBE-D3": -0.5, "HSE06-D3": -1.3, "ωB97M-V": -1.22}, {"member": "HfI4", "note": "1.0 per nm²; Hf bonded to the surface's O at 2.29 Å, hydrogen-bonded; its class is unchecked against measurements", "r²SCAN+rVV10": -0.77, "rev-vdW-DF2": -0.49, "RPBE-D3": -0.28, "HSE06-D3": -1.22, "ωB97M-V": -1.11}, {"member": "Hf(OMe)4", "note": "1.0 per nm²; Hf bonded to the surface's O at 2.39 Å, hydrogen-bonded; counted from the monomer, though its vapour can be largely dimers; its class is unchecked against measurements", "r²SCAN+rVV10": -1.88, "rev-vdW-DF2": -1.53, "RPBE-D3": -1.3, "HSE06-D3": -1.69, "ωB97M-V": -1.78}, {"member": "HfCp2Cl2", "note": "1.0 per nm²; hydrogen-bonded; its class is unchecked against measurements", "r²SCAN+rVV10": -0.71, "rev-vdW-DF2": -0.59, "RPBE-D3": -0.65, "HSE06-D3": -0.77, "ωB97M-V": -0.81}, {"member": "HfCp2Me2", "note": "1.0 per nm²; no bond to the surface; its class is unchecked against measurements", "r²SCAN+rVV10": -0.65, "rev-vdW-DF2": -0.53, "RPBE-D3": -0.61, "HSE06-D3": -0.69, "ωB97M-V": -0.74}, {"member": "Hf(OEt)4", "note": "0.6 per nm²; Hf bonded to the surface's O at 2.41 Å, hydrogen-bonded; counted from the monomer, though its vapour can be largely dimers; the search also met a lower product of a reaction, at -1.98 eV in r²SCAN+rVV10; its class is unchecked against measurements", "r²SCAN+rVV10": -1.39, "rev-vdW-DF2": -1.05, "RPBE-D3": -0.87, "HSE06-D3": -1.22, "ωB97M-V": -1.34}, {"member": "Hf(MeCp)2Me(OMe)", "note": "0.6 per nm²; no bond to the surface; its class is unchecked against measurements", "r²SCAN+rVV10": -0.76, "rev-vdW-DF2": -0.63, "RPBE-D3": -0.71, "HSE06-D3": -0.78, "ωB97M-V": -0.85}, {"member": "Hf(NMe2)4", "note": "1.0 per nm²; Hf partly bonded to the surface's O at 2.88 Å, hydrogen-bonded; without the slab its periodic images attract it by 0.08 eV in r²SCAN+rVV10; the search also met a lower product of a reaction, at -1.67 eV in r²SCAN+rVV10; its class is unchecked against measurements", "r²SCAN+rVV10": -0.9, "rev-vdW-DF2": -0.69, "RPBE-D3": -0.69, "HSE06-D3": -0.85, "ωB97M-V": -0.93}, {"member": "HfCp(NMe2)3", "note": "1.0 per nm²; no bond to the surface; its class is unchecked against measurements", "r²SCAN+rVV10": -0.8, "rev-vdW-DF2": -0.64, "RPBE-D3": -0.73, "HSE06-D3": -0.8, "ωB97M-V": -0.93}, {"member": "Hf(OiPr)4", "note": "0.6 per nm²; Hf bonded to the surface's O at 2.42 Å, hydrogen-bonded; counted from the monomer, though its vapour can be largely dimers; its class is unchecked against measurements", "r²SCAN+rVV10": -1.36, "rev-vdW-DF2": -0.96, "RPBE-D3": -0.86, "HSE06-D3": -1.16, "ωB97M-V": -1.4}, {"member": "Hf(NEtMe)4", "note": "0.6 per nm²; no bond to the surface; its class is unchecked against measurements", "r²SCAN+rVV10": -0.77, "rev-vdW-DF2": -0.62, "RPBE-D3": -0.72, "HSE06-D3": -0.78, "ωB97M-V": -0.88}, {"member": "Hf(OtBu)4", "note": "0.6 per nm²; no bond to the surface; its class is unchecked against measurements", "r²SCAN+rVV10": -0.88, "rev-vdW-DF2": -0.73, "RPBE-D3": -0.84, "HSE06-D3": -0.88, "ωB97M-V": -0.97}, {"member": "Hf(NEt2)4", "note": "0.6 per nm²; no bond to the surface; its class is unchecked against measurements", "r²SCAN+rVV10": -0.96, "rev-vdW-DF2": -0.8, "RPBE-D3": -0.89, "HSE06-D3": -0.95, "ωB97M-V": -1.04}], "agreement": {"margin": 0.05, "all methods": {"on_each_member's_sign": {"agree": 15, "disagree": 0}, "on_each_pair's_order": {"agree": 53, "disagree": 30, "too_close_to_tell": 22}}, "rev-vdW-DF2 against r²SCAN+rVV10": {"on_each_member's_sign": {"agree": 15, "disagree": 0}, "on_each_pair's_order": {"agree": 86, "disagree": 2, "too_close_to_tell": 17}, "mean_difference": 0.238, "mean_absolute_difference_as_percent_of_the_mean_size": 22.5, "mean_absolute_difference_in_changes_between_members_as_percent_of_their_mean_size": 28.4}, "RPBE-D3 against r²SCAN+rVV10": {"on_each_member's_sign": {"agree": 15, "disagree": 0}, "on_each_pair's_order": {"agree": 66, "disagree": 18, "too_close_to_tell": 21}, "mean_difference": 0.305, "mean_absolute_difference_as_percent_of_the_mean_size": 28.8, "mean_absolute_difference_in_changes_between_members_as_percent_of_their_mean_size": 68.9}, "HSE06-D3 against r²SCAN+rVV10": {"on_each_member's_sign": {"agree": 15, "disagree": 0}, "on_each_pair's_order": {"agree": 81, "disagree": 7, "too_close_to_tell": 17}, "mean_difference": -0.0173, "mean_absolute_difference_as_percent_of_the_mean_size": 10.8, "mean_absolute_difference_in_changes_between_members_as_percent_of_their_mean_size": 43.5}, "ωB97M-V against r²SCAN+rVV10": {"on_each_member's_sign": {"agree": 15, "disagree": 0}, "on_each_pair's_order": {"agree": 88, "disagree": 3, "too_close_to_tell": 14}, "mean_difference": -0.0827, "mean_absolute_difference_as_percent_of_the_mean_size": 10.2, "mean_absolute_difference_in_changes_between_members_as_percent_of_their_mean_size": 26.7}}}]}